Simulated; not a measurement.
{"property": "nucleation of a metal on a surface: a small cluster, flat against heaped", "metal": "Mo", "atoms": 5, "substrate": "Ti(0001)", "series": ["Mo clusters on Ti(0001), by the number of atoms", "Clusters of 5 atoms on Ti(0001), by the metal", "Clusters of 5 Mo atoms, by the substrate"], "slab": "The slab was cut from the bulk crystal, and its lowest 32 atoms are held. Its cell has 64 atoms.", "method": "Plane-wave PAW DFT, with a dipole correction, a 3×3 k-mesh and 0.15 eV of Gaussian smearing, from which the energies are extrapolated to none. PBEsol (cutoff 420 eV) chose the structures. r²SCAN+rVV10 (450 eV) and RPBE (420 eV) relaxed those again wherever they give a value, with no wider search. Each of these has its own lattice constant, with r²SCAN+rVV10's c/a. In the DFT code each final energy had a search for lower electronic states with collinear spins, which doesn't try every magnetic order. There is no spin–orbit, zero-point or thermal term, and no vibrations were calculated. The free atom is in each method's lowest state, which needn't be the real atom's.", "search": "The learned potentials PET-MAD-S v1.6.0 and PET-OMat-S v1.0.0 (with D3) relaxed 240 random, grown and altered starts, and any that split or came within 4.3 Å of its periodic image was dropped. PBEsol at 420 eV on a 2×2 k-mesh shifted off Γ began to relax 21 of their low structures, and went on with 6, of which 4 had the full settings. A potential also chose some of the relaxations' steps, but every structure here ends on DFT's own forces (at most 0.06 eV/Å, or 0.08 in the other relaxed methods).", "definitions": "A cluster is heaped if an atom sits on top of others, or stands over 1.2 Å above one and clearly further from the slab, so an upright one counts. Any other is called flat, and can be tilted, puckered or even three-dimensional. Either may be a saddle. One under which a bond of the slab has parted counts apart, as reacted. Reactions, alloying and defects weren't searched for. But for their difference, the energies are of the lower of flat and heaped, and a positive binding is a gain.", "known_errors": "This method missed our own marks against measurements. In r²SCAN+rVV10, dimers' binding on metals had a median error of 47% (0.09 eV; always guessing the measured median gives 34%), too strong in 6 of 14, with the right sign in 10 of 11 changes over 0.1 eV. Lone atoms' binding, nearly all on metals, had a median error of 26% (0.53 eV; always guessing the measured median gives 15%), too strong in 21 of 26, with the right sign in 48 of 62 changes over 0.1 eV. Whether the flat cluster of six is the lower gave the observed wetting in 50 of 59 pairs, and wrongly said 'wets' in 9 and 'does not wet' in 0, while guessing that metals alone are wetted gets 50. No nitride, silica or passivated face was among these. A search of twice the effort from another seed, on 25 random pairs of this sort, ended over 0.1 eV lower for 8 of 129 structures and as much higher for 1 (by at most 1.2 eV, or 11% of that one's binding against free atoms). It found 6 forms that the first hadn't, and missed 3. With a denser mesh (and a metal one layer thicker) or a wider sheet, the binding per atom of 12 clusters of four against free atoms moved by at most 0.09 eV (2%). Heaped less flat moved by at most 0.11 eV (10% of its mean size), but for one case whose new search missed the lowest heap, by 2.0 eV.", "doubts": ["Some of these results are doubtful; see the notes after them."], "energies_eV": {"heaped less flat, for the whole cluster (positive if flat is lower)": {"PBEsol": 0.73, "r²SCAN+rVV10": 0.76, "RPBE": 0.74}, "binding per atom, against lone adatoms": {"PBEsol": 0.62, "r²SCAN+rVV10": 0.79, "RPBE": 0.65}, "binding of the last atom, against a lone adatom": {"PBEsol": 0.77, "r²SCAN+rVV10": 0.9, "RPBE": 0.75}, "energy per atom over the bulk metal": {"PBEsol": 0.9, "r²SCAN+rVV10": 1.15, "RPBE": 0.81}, "binding per atom, against free atoms": {"PBEsol": 6.22, "r²SCAN+rVV10": 4.84, "RPBE": 4.84}, "binding against two clusters, of 3 and 2 atoms": {"PBEsol": 1.12, "r²SCAN+rVV10": 1.17, "RPBE": 0.98}}, "agreement_on_the_sign": {"heaped less flat, for the whole cluster (positive if flat is lower)": "all 3 methods agree", "binding per atom, against lone adatoms": "all 3 methods agree"}, "reacted_over_the_lowest_intact_in_PBEsol_eV": -0.01, "structures_in_PBEsol": {"surface_cell_ang": [[11.6, 0.0], [5.8, 10.05]], "flat": {"shape": "planar", "raised_atoms": 0, "distances_between_neighbours_ang": [2.42, 2.42, 2.52, 2.53, 2.55, 2.99, 3.31], "each_atom's_nearest_in_the_slab_ang": ["Ti 2.47, Ti 2.51", "Ti 2.62, Ti 2.62", "Ti 2.54, Ti 2.58", "Ti 2.45, Ti 2.47", "Ti 2.31, Ti 2.55, Ti 2.64"], "heights_over_the_clean_slab's_highest_atom_but_H_ang": [2.07, 1.98, 1.96, 2.0, 1.75], "largest_move_of_a_slab_atom_but_H_ang": 0.29, "atoms'_Hirshfeld_moments_muB": [0.0, 0.0, 0.0, 0.0, 0.0], "moment_of_the_cell_muB": 11.1, "work_function_eV": 4.1, "binding_within_the_cluster_lifted_off_and_frozen_eV": 12.52, "binding_of_that_frozen_cluster_to_the_slab_eV": 18.56, "distance_to_its_periodic_image_ang": 6.8, "atoms_from_its_middle_ang": ["Mo -0.59 1.63 0.12", "Mo 0.82 -0.34 0.03", "Mo -2.17 -0.34 0.01", "Mo -0.76 -2.31 0.05", "Mo 2.70 1.36 -0.20"], "nearest_slab_atoms_ang": ["Ti 3.67 2.31 -2.07", "Ti -2.23 -2.66 -1.88", "Ti 0.80 2.10 -1.87", "Ti 0.70 -2.67 -1.91", "Ti -2.16 2.07 -1.78", "Ti -0.73 -0.26 -2.09", "Ti 2.31 -0.27 -2.12", "Ti -3.75 -0.25 -2.03", "Ti 4.95 -0.13 -1.74", "Ti -0.73 -5.13 -1.80"]}, "heaped": {"shape": "three-dimensional", "raised_atoms": 1, "distances_between_neighbours_ang": [2.41, 2.41, 2.43, 2.44, 2.71, 2.9, 2.93, 3.11], "each_atom's_nearest_in_the_slab_ang": ["Ti 2.45, Ti 2.53", "Ti 2.36, Ti 2.52", "Ti 2.41, Ti 2.60", "Ti 2.41, Ti 2.43", "Ti 3.02"], "heights_over_the_clean_slab's_highest_atom_but_H_ang": [1.94, 1.79, 1.87, 1.81, 3.12], "largest_move_of_a_slab_atom_but_H_ang": 0.42, "atoms'_Hirshfeld_moments_muB": [0.0, 0.0, 0.0, 0.0, 0.0], "moment_of_the_cell_muB": 11.7, "work_function_eV": 3.98, "binding_within_the_cluster_lifted_off_and_frozen_eV": 12.63, "binding_of_that_frozen_cluster_to_the_slab_eV": 17.72, "distance_to_its_periodic_image_ang": 7.7, "atoms_from_its_middle_ang": ["Mo 0.44 1.96 -0.17", "Mo -0.65 -1.99 -0.32", "Mo -1.92 0.62 -0.24", "Mo 2.07 -0.48 -0.29", "Mo 0.05 -0.10 1.01"], "nearest_slab_atoms_ang": ["Ti -0.94 -3.13 -2.36", "Ti -2.43 -0.75 -2.15", "Ti 0.35 -0.38 -1.98", "Ti 3.40 -0.64 -2.32", "Ti 2.05 1.85 -2.02", "Ti -1.00 1.99 -2.25", "Ti 1.79 -2.88 -1.83", "Ti -3.83 1.81 -2.09", "Ti 0.54 4.30 -2.02"]}, "reacted": {"shape": "three-dimensional", "distances_between_neighbours_ang": [2.37, 2.41, 2.41, 2.45, 2.82, 3.03, 3.03, 3.26], "each_atom's_nearest_in_the_slab_ang": ["Ti 2.37, Ti 2.51", "Ti 2.68, Ti 2.69, Ti 2.73, Ti 2.78, Ti 2.85, Ti 2.87", "Ti 2.42, Ti 2.62", "Ti 2.50, Ti 2.54", "Ti 2.59, Ti 2.90"], "heights_over_the_clean_slab's_highest_atom_but_H_ang": [1.76, 0.06, 1.94, 2.32, 1.9], "slab_bonds_parted": {"Ti–Ti": 11}, "largest_move_of_a_slab_atom_but_H_ang": 2.95, "atoms'_Hirshfeld_moments_muB": [0.0, 0.0, 0.0, 0.0, 0.0], "moment_of_the_cell_muB": 11.0, "work_function_eV": 3.92, "distance_to_its_periodic_image_ang": 7.6, "atoms_from_its_middle_ang": ["Mo 2.47 -1.36 0.16", "Mo -1.32 -0.14 -1.54", "Mo 0.58 1.29 0.34", "Mo 0.10 -1.04 0.73", "Mo -1.83 1.25 0.31"], "nearest_slab_atoms_ang": ["Ti 2.94 -2.73 -1.71", "Ti -0.08 2.46 -1.67", "Ti -2.23 -1.85 0.34", "Ti 1.35 -0.12 -1.72", "Ti 0.13 -2.61 -1.27", "Ti -2.87 2.37 -1.78", "Ti -4.05 -0.16 -1.44", "Ti 4.24 -0.20 -1.57", "Ti -1.26 -1.75 -3.81", "Ti -2.85 0.56 -3.84", "Ti -0.05 0.81 -3.92", "Ti -2.88 -2.68 -1.85", "Ti 2.86 2.34 -1.53"]}}, "lone_adatom": {"binding_against_the_free_atom_eV": {"PBEsol": 5.6, "r²SCAN+rVV10": 4.05, "RPBE": 4.19}, "in_PBEsol": {"each_atom's_nearest_in_the_slab_ang": ["Ti 2.35, Ti 2.35, Ti 2.37"], "heights_over_the_clean_slab's_highest_atom_but_H_ang": [1.51], "largest_move_of_a_slab_atom_but_H_ang": 0.22, "atoms'_Hirshfeld_moments_muB": [0.0], "moment_of_the_cell_muB": 12.4, "work_function_eV": 4.33}}, "free_atom's_unpaired_electrons": {"PBEsol": 6.0, "r²SCAN+rVV10": 6.0, "RPBE": 6.0}, "bulk_metal_cohesive_energy_eV": {"PBEsol": 7.12, "r²SCAN+rVV10": 5.99, "RPBE": 5.65}, "clean_slab_in_PBEsol": {"work_function_eV": 4.47}, "other_runs": "Those of the lone adatom, the clean slab and the other references are in this pair's record of two atoms, and each smaller cluster's in its own.", "notes_on_the_results": {"doubts": ["Under the lone adatom, the slab's own moment changed by -5 μB in PBEsol.", "Under the heaped cluster of 4, the slab's own moment changed by -9 μB in PBEsol.", "With 3 and 4 Mo a reacted structure lies lower in PBEsol, so the intact ones that the energies use are only metastable.", "The program questioned the state or energy of the lone adatom in PBEsol (unconfirmed_state), the flat cluster of 4 in PBEsol (unconfirmed_state), the heaped cluster of 4 in PBEsol (unconfirmed_state), the flat cluster in PBEsol (unconfirmed_state), the heaped cluster in PBEsol (unconfirmed_state) and the clean slab in PBEsol (unconfirmed_state).", "The clean slab is magnetic in PBEsol, r²SCAN+rVV10 and RPBE, which may be an artefact, and the energies there include whatever of that magnetism the metal quenches."]}, "run_times": ["search for a cluster's structures on the learned potential PET-MAD-S v1.6.0 (69 atoms): 644 s on 8 vCPUs (AMD EPYC).", "search for a cluster's structures on the learned potential PET-OMat-S v1.0.0 (69 atoms): 474 s on 8 vCPUs (AMD EPYC).", "PBEsol points of a first look at a cluster (first steps chosen on PET-MAD-S v1.6.0, corrected to them), in the DFT code, 11 runs (69 atoms): 349 to 534 s each on 8 vCPUs (AMD EPYC).", "PBEsol points of a first look at a cluster (first steps chosen on PET-OMat-S v1.0.0, corrected to them), in the DFT code, 10 runs (69 atoms): 364 to 552 s each on 8 vCPUs (AMD EPYC, Intel Xeon).", "PBEsol points that relax a cluster (first steps chosen on PET-OMat-S v1.0.0, corrected to them), in the DFT code, 5 runs (69 atoms): 325 to 627 s each on 8 vCPUs (AMD EPYC, Intel Xeon).", "PBEsol points that relax a cluster, with the search for lower states (first steps chosen on PET-OMat-S v1.0.0, corrected to them), in the DFT code, 4 runs (69 atoms): 1,134 to 1,983 s each on 16 vCPUs (AMD EPYC, Intel Xeon).", "r²SCAN+rVV10 points that relax a cluster, with the search for lower states (first steps chosen on PET-OMat-S v1.0.0, corrected to them), in the DFT code, 2 runs (69 atoms): 1,859 to 1,878 s each on 16 vCPUs (Intel Xeon).", "RPBE points that relax a cluster, with the search for lower states (first steps chosen on PET-OMat-S v1.0.0, corrected to them), in the DFT code, 2 runs (69 atoms): 909 to 1,432 s each on 16 vCPUs (Intel Xeon).", "PBEsol single points of a cluster lifted off its slab, with the search for lower states, in the DFT code, 2 runs (5 atoms): 51 to 63 s each on 8 vCPUs (AMD EPYC)."]}